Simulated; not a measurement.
{"series": "Pairs of a vacancy of F with a defect on a site of F in fluorite-type CaF2, at the charge +1", "what_changes": "the partner", "about": "These values are gathered from the members' own records, and the series may have further members that aren't given here. A pair of members is compared in the methods that have both. The methods disagree on it if two put it in opposite orders, each by more than any stated margin, and it's otherwise too close to tell if one is within that margin. Signs are counted likewise. A percentage is null where the mean size is within the margin. Agreement between methods doesn't show that they're right.", "quantities": [{"quantity": "the relaxation volume with the Fermi level tied to the conduction band's edge, in Å³", "methods_and_checks": ["Plane-wave PAW DFT, from supercells' stresses, with each method on its own lattice. Against measurements, and as a share of their mean size, HSE06 missed the volumes of 12 dopants in Si, Ge, GaAs and diamond by 20% on average, the pressure shifts of 16 levels in Si, Ge, GaAs and InP by 19%, and the traceless dipoles of 6 defects in Si and diamond by 26%, with every clear sign right. Most of those levels' shifts are largely the band's own. No other host was checked, and so no oxide or nitride."], "members": [{"member": "O on a site of F", "HSE06": 15.1, "DD-r²SCAN": 14.6, "r²SCAN": 13.6}, {"member": "a vacancy of F", "HSE06": 13.8, "DD-r²SCAN": 13.4, "r²SCAN": 12.6}], "agreement": {"margin": 0.7, "all methods": {"on_each_member's_sign": {"agree": 2, "disagree": 0}, "on_each_pair's_order": {"agree": 1, "disagree": 0}}, "DD-r²SCAN against HSE06": {"on_each_member's_sign": {"agree": 2, "disagree": 0}, "on_each_pair's_order": {"agree": 1, "disagree": 0}, "mean_difference": -0.45, "mean_absolute_difference_as_percent_of_the_mean_size": 3.1, "mean_absolute_difference_in_changes_between_members_as_percent_of_their_mean_size": 7.7}, "r²SCAN against HSE06": {"on_each_member's_sign": {"agree": 2, "disagree": 0}, "on_each_pair's_order": {"agree": 1, "disagree": 0}, "mean_difference": -1.35, "mean_absolute_difference_as_percent_of_the_mean_size": 9.3, "mean_absolute_difference_in_changes_between_members_as_percent_of_their_mean_size": 23.1}}}]}